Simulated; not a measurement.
{"material": "I4/mmm Bi₂O₂Se(103) on Pm-3m CsPbBr₃(110)", "family": "junctions of semiconductors and insulators", "design": {"substrate": "CsPbBr3 Pm-3m", "film": "Bi2O2Se", "fit": 1}, "method": "One abrupt interface between two stoichiometric slabs in vacuum, at 0 K, with the film strained to the substrate. Indices are on the axes of each space group's standard setting. Each crystal was relaxed beforehand in r²SCAN+rVV10 in VASP. The learned potential PET-MAD ranked its faces and endings, and with D3 chose the arrangement, and but for magnetic metals and some other magnets set the film's thinning and inner displacements and each slab's far face, which DFT holds as they are. r²SCAN+rVV10 in our DFT code (PAW, 480 eV, dipole correction) relaxed up to 6 Å on each side of the interface, and the same atoms of each slab alone, for up to three pairs of endings. The values are those of the pair with the highest work of separation less the cost of its two cuts, which is the potential's less what the bare slabs gain in DFT. Band edges are those of the unstrained bulk crystals in HSE06, plus any spin–orbit shift, lined up by the atoms' potentials in each slab's middle, and followed to the interface along any field there. The spin–orbit shifts of CsPbBr₃ and Bi₂O₂Se are HSE06's own, on that build. They're how far the whole zone's edges move, against the mean potential, when the coupling is turned on.", "check_against_measurements": {"summary": "The valence offsets were compared with published measurements on 103 pairs, whatever face was measured, and the conduction offsets on 40, many of them derived from measured gaps. They were 0.91 and 0.93 eV off (root mean square). Half of the valence offsets were within 0.38 eV, but 19 missed by over 1 eV, and the worst by 3.9 eV. Sorted afterwards, those with a face that is said to be made neutral by a partly filled plane, or with a warning of a field, did no better than predicting no change, and those with a gap of over 6 eV were about 1.2 eV off. The work and the dipole are unchecked. About a fifth of the library was added after this comparison: most of its magnets, ordered alloys and semimetals, every crystal of over 24 atoms, and those with Pr, Nd or a noble gas.", "properties": {"valence offset": {"bar": "missed, with a mean error in a change of 0.92 eV, against a bar of 0.35 and 1.76 for predicting no change", "least_change_taken_as_resolved": "0.95 eV"}, "conduction offset": {"bar": "missed, with a mean error in a change of 0.70 eV, against a bar of 0.35 and 1.42 for predicting no change", "least_change_taken_as_resolved": "0.95 eV"}}}, "known_limit": "Our DFT code often warns that a k-mesh, which is shifted off Γ, lacks the crystal's symmetry. For 107 bulk crystals with that warning, the HSE06 gaps were within 0.1 eV of VASP's. Its effect on the slabs is untested.", "warnings": ["Nothing tests how far the two crystals would react in time, or whether this interface could be grown. Other faces, endings or oxygen contents can give very different values."], "caution": "Some of these results are doubtful; see the notes after them.", "substrate": {"formula": "CsPbBr3", "space_group": "Pm-3m", "lattice_lengths_A": [5.88, 5.88, 5.88], "face": "(110)", "cells_in_the_ending": 1, "outer_planes_before_relaxing": "Br, CsPbBr at 2.1 Å (the cut goes through a plane of Br₂, and leaves it partly filled, with Br)", "on_the_relaxed_bare_face": "each element's outermost atom lies at a depth of 0.0 Å for Br, 1.2 Å for Pb and 1.8 Å for Cs", "hse06_gap_eV": 0.8, "r2scan_rvv10_gap_without_spin_orbit_coupling_eV": 1.89, "spin_orbit_coupling_included": true, "bare_ionisation_energy_eV": 5.31, "bare_electron_affinity_eV": 4.51}, "film": {"formula": "Bi2O2Se", "space_group": "I4/mmm", "lattice_lengths_A": [3.884, 3.884, 12.224], "face": "(103)", "cells_in_the_ending": 1, "outer_planes_before_relaxing": "O, BiSe at 0.6 Å, Bi at 0.9 Å, O at 1.4 Å", "on_the_relaxed_bare_face": "each element's outermost atom lies at a depth of 0.0 Å for O, 0.6 Å for Bi and 0.9 Å for Se", "note": "The lattice lengths are the unstrained crystal's, and the bare levels the strained film's.", "hse06_gap_eV": 0.86, "r2scan_rvv10_gap_without_spin_orbit_coupling_eV": 0.85, "spin_orbit_coupling_included": true, "bare_ionisation_energy_eV": 5.47, "bare_electron_affinity_eV": 4.62}, "fit": "3 cells of Bi₂O₂Se(103) on 2 of CsPbBr₃(110), with [3-3-1] along [1-11], in 97.8 Å² and 170 atoms; the film is strained by +0.9% and −1.5% in the plane and +1.0% along its normal", "values": {"valence_offset_eV": -0.74, "conduction_offset_eV": -0.68, "work_of_separation_J_per_m2": 0.4, "shortest_distance_across_A": 2.44, "interface_dipole_eV": -0.58, "alignment": "staggered (type II), with the lower conduction edge in Bi₂O₂Se and the higher valence edge in CsPbBr₃"}, "standard_errors": {}, "definitions": {"valence_offset_eV": "The film's valence edge less the substrate's.", "conduction_offset_eV": "The film's conduction edge less the substrate's.", "work_of_separation_J_per_m2": "The energy to part the interface into two relaxed slabs, with the film still strained.", "shortest_distance_across_A": "The shortest distance between an atom of the substrate and one of the film.", "interface_dipole_eV": "How far joining raises the film's levels against the substrate's, from where a common vacuum level puts them."}, "search": ["the learned potential PET-MAD, with D3's dispersion, relaxed 32 placings, and has a work of separation of 0.39 J/m² for this one", "CsPbBr₃ ends, before relaxing and in one cell of its face, in Br, CsPbBr at 2.1 Å (the cut goes through a plane of Br₂, and leaves it partly filled, with Br)", "Bi₂O₂Se ends, before relaxing and in one cell of its face, in O, BiSe at 0.6 Å, Bi at 0.9 Å, O at 1.4 Å"], "other_endings": [], "bonding": "shortest distance across 2.44 Å (O–Pb, the film's atom first); contacts within 1.17 times their covalent radii and 0.7 Å of both atoms' shortest: O–Pb 1.0 per nm² at 2.44 Å, Se–Cs 1.0 per nm² at 4.22 Å", "structure": {"cell_A": [[5.88, 8.316, 0.0], [-5.88, 8.316, 0.0], [0.0, 0.0, 56.0]], "symbols": "Br Cs Pb Br Br Br Cs Pb Br Br Br Cs Pb Br Br Br Cs Pb Br Br Br Cs Pb Br Br Br Cs Pb Br Br Br Cs Pb Br Br Br Cs Pb Br Br Br Cs Pb Br Br Br Cs Pb Br Br O Bi Se Bi O O Bi Se Bi O O Bi Se Bi O O Bi Se Bi O O Bi Se Bi O O Bi Se Bi O O Bi Se Bi O O Bi Se Bi O O Bi Se Bi O O Bi Se Bi O O Bi Se Bi O O Bi Se Bi O O Bi Se Bi O O Bi Se Bi O O Bi Se Bi O O Bi Se Bi O O Bi Se Bi O O Bi Se Bi O O Bi Se Bi O O Bi Se Bi O O Bi Se Bi O O Bi Se Bi O O Bi Se Bi O O Bi Se Bi O", "substrate_atoms": 50, "positions_from_the_learned_potential_A": [[2.94, 7.05, 6.95], [-0.0, 16.62, 8.74], [2.93, 4.54, 8.17], [-0.0, 4.3, 8.56], [-2.95, 10.2, 10.16], [2.94, 5.79, 10.71], [0.0, 4.16, 12.44], [-2.94, 8.32, 12.44], [0.0, 0.0, 12.44], [2.94, 6.24, 14.52], [-2.94, 10.4, 14.52], [0.0, 0.0, 16.6], [2.94, 4.16, 16.6], [0.0, 4.16, 16.6], [-2.94, 10.4, 18.67], [2.94, 6.24, 18.67], [0.0, 4.16, 20.75], [-2.94, 8.32, 20.75], [0.0, 0.0, 20.75], [3.22, 5.88, 22.51], [-2.93, 10.42, 22.87], [0.04, 0.22, 24.38], [2.85, 4.49, 25.15], [0.01, 3.87, 24.6], [2.1, 7.15, 25.82], [-2.94, 7.05, 6.95], [-0.0, 8.3, 8.74], [-2.95, 4.54, 8.17], [-0.0, 12.61, 8.56], [2.93, 10.2, 10.16], [-2.94, 5.79, 10.71], [-0.0, 12.47, 12.44], [2.94, 8.32, 12.44], [0.0, 8.32, 12.44], [-2.94, 6.24, 14.52], [2.94, 10.4, 14.52], [0.0, 8.32, 16.6], [-2.94, 4.16, 16.6], [-0.0, 12.47, 16.6], [2.94, 10.4, 18.67], [-2.94, 6.24, 18.67], [-0.0, 12.47, 20.75], [2.94, 8.32, 20.75], [0.0, 8.32, 20.75], [-3.21, 5.9, 22.47], [2.99, 10.39, 22.87], [0.04, 9.58, 24.53], [-2.86, 4.6, 25.24], [-0.01, 13.25, 25.37], [-2.28, 7.32, 25.77], [1.86, 7.76, 49.05], [1.87, 5.57, 48.48], [-0.01, 3.11, 48.2], [-0.33, 8.66, 48.19], [-0.07, 6.47, 47.67], [1.93, 5.27, 46.28], [1.95, 3.0, 45.83], [2.06, 8.69, 45.65], [-0.04, 6.13, 45.37], [-0.01, 3.93, 44.86], [-3.91, 10.9, 43.47], [0.01, 8.65, 42.89], [1.96, 6.06, 42.76], [0.01, 3.53, 42.63], [0.01, 1.25, 42.05], [0.01, 8.26, 40.63], [0.01, 6.01, 40.05], [1.96, 3.42, 39.92], [1.97, 9.2, 39.79], [1.97, 6.93, 39.21], [0.01, 5.62, 37.79], [0.01, 3.37, 37.21], [0.0, 9.1, 37.08], [1.97, 6.56, 36.95], [1.97, 4.29, 36.37], [0.01, 2.98, 34.95], [1.97, 9.05, 34.37], [0.0, 6.46, 34.24], [1.97, 3.92, 34.11], [-3.91, 9.96, 33.53], [2.0, 8.66, 32.13], [1.94, 6.44, 31.57], [0.03, 3.84, 31.48], [-3.94, 9.5, 31.23], [0.0, 7.32, 30.75], [1.86, 6.01, 29.34], [1.65, 3.87, 28.89], [-0.02, 1.01, 28.48], [-0.04, 6.97, 28.48], [-0.13, 4.71, 27.97], [-0.1, 16.08, 49.05], [-0.09, 13.89, 48.48], [-1.97, 11.43, 48.2], [3.59, 8.66, 48.19], [3.85, 6.47, 47.67], [-0.03, 13.58, 46.28], [-0.01, 11.32, 45.83], [0.1, 0.37, 45.65], [3.88, 6.13, 45.37], [-1.97, 12.25, 44.86], [0.01, 10.9, 43.47], [3.93, 8.65, 42.89], [0.0, 14.37, 42.76], [-1.95, 11.84, 42.63], [-1.95, 9.57, 42.05], [3.93, 8.26, 40.63], [3.93, 6.01, 40.05], [0.0, 11.74, 39.92], [0.01, 0.89, 39.79], [0.01, 15.24, 39.21], [3.93, 5.62, 37.79], [-1.95, 11.69, 37.21], [3.92, 9.1, 37.08], [0.01, 14.88, 36.95], [0.01, 12.6, 36.37], [-1.95, 11.3, 34.95], [0.01, 0.74, 34.37], [3.92, 6.46, 34.24], [0.01, 12.24, 34.11], [0.01, 9.96, 33.53], [-0.01, 0.32, 32.13], [-0.02, 14.66, 31.46], [-1.88, 12.21, 31.13], [-0.01, 9.56, 31.19], [3.92, 7.35, 30.68], [0.01, 14.24, 29.21], [-0.66, 12.11, 28.57], [-1.92, 9.41, 28.79], [3.84, 7.41, 28.45], [-2.46, 12.72, 27.61], [-2.06, 7.76, 49.05], [-2.05, 5.57, 48.48], [1.95, 11.43, 48.2], [-4.25, 8.66, 48.19], [-3.99, 6.47, 47.67], [-1.99, 5.27, 46.28], [-1.97, 3.0, 45.83], [-1.86, 8.69, 45.65], [-3.96, 6.13, 45.37], [1.96, 12.25, 44.86], [3.93, 10.9, 43.47], [-3.91, 8.65, 42.89], [-1.96, 6.06, 42.76], [1.97, 11.84, 42.63], [1.97, 9.57, 42.05], [-3.91, 8.26, 40.63], [-3.91, 6.01, 40.05], [-1.96, 3.42, 39.92], [-1.95, 9.2, 39.79], [-1.95, 6.93, 39.21], [-3.91, 5.62, 37.79], [1.97, 11.69, 37.21], [-3.92, 9.1, 37.08], [-1.95, 6.56, 36.95], [-1.95, 4.29, 36.37], [1.97, 11.3, 34.95], [-1.95, 9.05, 34.37], [-3.92, 6.46, 34.24], [-1.95, 3.92, 34.11], [3.93, 9.96, 33.53], [-1.99, 8.67, 32.13], [-1.99, 6.41, 31.65], [2.01, 12.18, 31.39], [3.92, 9.6, 31.3], [-3.95, 7.29, 30.71], [-1.97, 6.04, 29.41], [-2.01, 3.84, 28.88], [1.96, 9.41, 28.72], [-3.93, 6.83, 28.45], [2.47, 13.03, 27.56]], "relaxed_positions_A": [[2.94, 7.05, 6.95], [-0.0, 16.62, 8.74], [2.93, 4.54, 8.17], [-0.0, 4.3, 8.56], [-2.95, 10.2, 10.16], [2.94, 5.79, 10.71], [0.0, 4.16, 12.44], [-2.94, 8.32, 12.44], [0.0, 0.0, 12.44], [2.94, 6.24, 14.52], [-2.94, 10.4, 14.52], [0.0, 0.0, 16.6], [2.94, 4.16, 16.6], [0.0, 4.16, 16.6], [-2.94, 10.4, 18.67], [2.94, 6.24, 18.67], [0.0, 4.16, 20.75], [-2.94, 8.32, 20.75], [0.0, 0.0, 20.75], [3.23, 5.87, 22.55], [-2.94, 10.41, 22.91], [0.04, 0.21, 24.36], [2.84, 4.47, 25.07], [0.01, 3.89, 24.57], [2.08, 7.12, 25.82], [-2.94, 7.05, 6.95], [-0.0, 8.3, 8.74], [-2.95, 4.54, 8.17], [-0.0, 12.61, 8.56], [2.93, 10.2, 10.16], [-2.94, 5.79, 10.71], [0.0, 12.47, 12.44], [2.94, 8.32, 12.44], [0.0, 8.32, 12.44], [-2.94, 6.24, 14.52], [2.94, 10.4, 14.52], [0.0, 8.32, 16.6], [-2.94, 4.16, 16.6], [0.0, 12.47, 16.6], [2.94, 10.4, 18.67], [-2.94, 6.24, 18.67], [0.0, 12.47, 20.75], [2.94, 8.32, 20.75], [0.0, 8.32, 20.75], [-3.26, 5.89, 22.52], [3.01, 10.4, 22.9], [0.05, 9.6, 24.52], [-2.86, 4.58, 25.19], [-0.01, 13.32, 25.5], [-2.22, 7.29, 25.77], [1.86, 7.74, 49.03], [1.87, 5.55, 48.47], [-0.01, 3.09, 48.19], [-0.33, 8.64, 48.18], [-0.07, 6.45, 47.66], [1.93, 5.25, 46.26], [1.94, 2.98, 45.82], [2.06, 8.67, 45.64], [-0.05, 6.11, 45.36], [-0.01, 3.91, 44.84], [-3.92, 10.88, 43.46], [0.0, 8.63, 42.88], [1.96, 6.04, 42.75], [0.0, 3.51, 42.62], [0.0, 1.23, 42.04], [0.0, 8.24, 40.62], [0.0, 5.99, 40.04], [1.96, 3.4, 39.91], [1.96, 9.18, 39.78], [1.96, 6.91, 39.2], [0.0, 5.6, 37.78], [0.0, 3.36, 37.2], [-0.0, 9.08, 37.07], [1.96, 6.54, 36.94], [1.96, 4.27, 36.36], [0.0, 2.96, 34.94], [1.96, 9.03, 34.36], [-0.0, 6.44, 34.23], [1.96, 3.9, 34.1], [-3.92, 9.94, 33.52], [1.99, 8.64, 32.12], [1.93, 6.45, 31.55], [0.04, 3.82, 31.46], [-3.94, 9.49, 31.21], [-0.01, 7.32, 30.73], [1.87, 6.02, 29.34], [1.68, 3.89, 28.85], [-0.03, 0.98, 28.5], [-0.04, 7.01, 28.45], [-0.11, 4.71, 27.94], [-0.1, 16.06, 49.03], [-0.09, 13.87, 48.47], [-1.97, 11.41, 48.19], [3.59, 8.64, 48.18], [3.85, 6.45, 47.66], [-0.03, 13.56, 46.26], [-0.02, 11.3, 45.82], [0.1, 0.35, 45.64], [3.87, 6.11, 45.36], [-1.97, 12.23, 44.84], [0.0, 10.88, 43.46], [3.92, 8.63, 42.88], [-0.0, 14.36, 42.75], [-1.96, 11.82, 42.62], [-1.96, 9.55, 42.04], [3.92, 8.24, 40.62], [3.92, 5.99, 40.04], [-0.0, 11.72, 39.91], [0.0, 0.87, 39.78], [0.0, 15.22, 39.2], [3.92, 5.6, 37.78], [-1.96, 11.67, 37.2], [3.92, 9.08, 37.07], [0.0, 14.86, 36.94], [0.0, 12.58, 36.36], [-1.96, 11.28, 34.94], [0.0, 0.72, 34.36], [3.92, 6.44, 34.23], [0.0, 12.22, 34.1], [0.0, 9.94, 33.52], [-0.01, 0.29, 32.12], [-0.03, 14.68, 31.44], [-1.89, 12.17, 31.14], [-0.01, 9.56, 31.18], [3.91, 7.33, 30.66], [-0.0, 14.22, 29.19], [-0.6, 12.16, 28.56], [-1.96, 9.36, 28.77], [3.82, 7.34, 28.43], [-2.4, 12.78, 27.65], [-2.06, 7.74, 49.03], [-2.05, 5.55, 48.47], [1.95, 11.41, 48.19], [-4.25, 8.64, 48.18], [-3.99, 6.45, 47.66], [-1.99, 5.25, 46.26], [-1.98, 2.98, 45.82], [-1.86, 8.67, 45.64], [-3.97, 6.11, 45.36], [1.95, 12.23, 44.84], [3.92, 10.88, 43.46], [-3.92, 8.63, 42.88], [-1.96, 6.04, 42.75], [1.96, 11.82, 42.62], [1.96, 9.55, 42.04], [-3.92, 8.24, 40.62], [-3.92, 5.99, 40.04], [-1.96, 3.4, 39.91], [-1.96, 9.18, 39.78], [-1.96, 6.91, 39.2], [-3.92, 5.6, 37.78], [1.96, 11.67, 37.2], [-3.92, 9.08, 37.07], [-1.96, 6.54, 36.94], [-1.96, 4.27, 36.36], [1.96, 11.28, 34.94], [-1.96, 9.03, 34.36], [-3.92, 6.44, 34.23], [-1.96, 3.9, 34.1], [3.92, 9.94, 33.52], [-1.99, 8.65, 32.12], [-1.99, 6.42, 31.61], [2.02, 12.14, 31.38], [3.92, 9.59, 31.27], [-3.96, 7.28, 30.68], [-1.97, 6.03, 29.4], [-1.98, 3.87, 28.83], [1.94, 9.38, 28.72], [-3.9, 6.86, 28.41], [2.46, 13.04, 27.55]], "largest_force_eV_per_A": 0.059}, "notes_on_the_results": {"warnings": ["CsPbBr₃'s bare levels, and so the dipole, are those of its partly filled plane, and may be far from a real surface's. So may the line-up, where the crystals hardly bond.", "The joined cell has rearranged, moving an atom of Br in CsPbBr₃ by 1.8 Å, and another search could end elsewhere.", "In the joined cell, through much of the slab of CsPbBr₃, some distances between neighbours have changed by about 0.4 Å beyond any strain, so it may no longer have the structure that is named.", "The comparison with measurements had no search of the whole zone, and took every spin–orbit shift from r²SCAN, so it doesn't test how the edges of CsPbBr₃ and Bi₂O₂Se are found here."]}, "run_times": ["structure search with the learned potential PET-MAD and D3 (170 atoms): 555 s on 16 vCPUs (AMD EPYC).", "r²SCAN+rVV10 potentials and edges of a bulk crystal in our DFT code, 2 runs (5 atoms): 4 to 5 s each on 16 vCPUs (AMD EPYC).", "HSE06 band edges of a bulk crystal in our DFT code, 2 runs (5 atoms): 6 to 9 s each on 16 vCPUs (AMD EPYC).", "r²SCAN+rVV10 relaxation of a slab in our DFT code, 3 runs (50 to 170 atoms): 32 to 1,872 s each on 16 vCPUs (AMD EPYC, Intel Xeon).", "r²SCAN+rVV10 single point of a slab in our DFT code, 3 runs (50 to 170 atoms): 26 to 195 s each on 16 vCPUs (Intel Xeon).", "HSE06 band edges of CsPbBr₃, at listed points and over the zone, in our DFT code (5 atoms): 12 s on 16 vCPUs (Intel Xeon).", "HSE06 band edges of CsPbBr₃ over the zone, without and with spin–orbit coupling, each started from r²SCAN, in our DFT code (5 atoms): 129 s on 16 vCPUs (Intel Xeon).", "HSE06 band edges of Bi₂O₂Se, at listed points and over the zone, in our DFT code (5 atoms): 14 s on 16 vCPUs (AMD EPYC).", "HSE06 band edges of Bi₂O₂Se over the zone, without and with spin–orbit coupling, each started from r²SCAN, in our DFT code (5 atoms): 34 s on 16 vCPUs (Intel Xeon)."]}